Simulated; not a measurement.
{"material": "Amm2 La₄O₄Se₃(010) on Pnnm In₄Te₃(010)", "family": "junctions of semiconductors and insulators", "design": {"substrate": "In4Te3", "film": "La4O4Se3", "fit": 1}, "method": "One abrupt interface between two stoichiometric slabs in vacuum, at 0 K, with the film strained to the substrate. Indices are on the axes of each space group's standard setting. Each crystal was relaxed beforehand in r²SCAN+rVV10 in VASP. The learned potential PET-MAD ranked its faces and endings, and with D3 chose the arrangement, and but for magnetic metals and some other magnets set the film's thinning and inner displacements and each slab's far face, which DFT holds as they are. r²SCAN+rVV10 in our DFT code (PAW, 480 eV, dipole correction) relaxed up to 6 Å on each side of the interface, and the same atoms of each slab alone, for up to three pairs of endings. The values are those of the pair with the highest work of separation less the cost of its two cuts, which is the potential's less what the bare slabs gain in DFT. Band edges are those of the unstrained bulk crystals in HSE06, plus any spin–orbit shift from r²SCAN in VASP, lined up by the atoms' potentials in each slab's middle, and followed to the interface along any field there.", "check_against_measurements": {"summary": "The valence offsets were compared with published measurements on 103 pairs, whatever face was measured, and the conduction offsets on 40, many of them derived from measured gaps. They were 0.91 and 0.93 eV off (root mean square). Half of the valence offsets were within 0.38 eV, but 19 missed by over 1 eV, and the worst by 3.9 eV. Sorted afterwards, those with a face that is said to be made neutral by a partly filled plane, or with a warning of a field, did no better than predicting no change, and those with a gap of over 6 eV were about 1.2 eV off. The work and the dipole are unchecked. About a fifth of the library was added after this comparison: most of its magnets, ordered alloys and semimetals, every crystal of over 24 atoms, and those with Pr, Nd or a noble gas.", "properties": {"valence offset": {"bar": "missed, with a mean error in a change of 0.92 eV, against a bar of 0.35 and 1.76 for predicting no change", "least_change_taken_as_resolved": "0.95 eV"}, "conduction offset": {"bar": "missed, with a mean error in a change of 0.70 eV, against a bar of 0.35 and 1.42 for predicting no change", "least_change_taken_as_resolved": "0.95 eV"}}}, "known_limit": "Our DFT code often warns that a k-mesh, which is shifted off Γ, lacks the crystal's symmetry. For 107 bulk crystals with that warning, the HSE06 gaps were within 0.1 eV of VASP's. Its effect on the slabs is untested.", "warnings": ["Only those faces of In₄Te₃ that have small cells were tried, so it may have one of lower energy.", "Nothing tests how far the two crystals would react in time, or whether this interface could be grown. Other faces, endings or oxygen contents can give very different values."], "caution": "Some of these results are doubtful; see the notes after them.", "substrate": {"formula": "In4Te3", "space_group": "Pnnm", "lattice_lengths_A": [12.834, 15.778, 4.45], "face": "(010)", "cells_in_the_ending": 1, "outer_planes_before_relaxing": "InTe, In at 1.8 Å, Te at 2.7 Å", "on_the_relaxed_bare_face": "each element's outermost atom lies at a depth of 0.0 Å for Te and 0.4 Å for In", "hse06_gap_eV": 0.47, "r2scan_rvv10_gap_without_spin_orbit_coupling_eV": 0.36, "spin_orbit_coupling_included": true, "bare_ionisation_energy_eV": 4.58, "bare_electron_affinity_eV": 4.11}, "film": {"formula": "La4O4Se3", "space_group": "Amm2", "lattice_lengths_A": [8.534, 4.092, 13.157], "face": "(010)", "cells_in_the_ending": 1, "outer_planes_before_relaxing": "La₄O₄Se₃, La₄O₄Se₃ at 2.0 Å", "on_the_relaxed_bare_face": "each element's outermost atom lies at a depth of 0.0 Å for La, 0.0 Å for Se and 0.1 Å for O", "note": "The lattice lengths are the unstrained crystal's, and the bare levels the strained film's.", "hse06_gap_eV": 2.23, "r2scan_rvv10_gap_without_spin_orbit_coupling_eV": 1.81, "spin_orbit_coupling_included": true, "bare_ionisation_energy_eV": 4.05, "bare_electron_affinity_eV": 1.82}, "fit": "1 cell of La₄O₄Se₃(010) on 2 of In₄Te₃(010), with [100] along [001], in 114.2 Å² and 183 atoms; the film is strained by +4.3% and −2.5% in the plane and −0.3% along its normal", "values": {"valence_offset_eV": -1.34, "conduction_offset_eV": 0.42, "work_of_separation_J_per_m2": 0.78, "shortest_distance_across_A": 2.52, "interface_dipole_eV": -1.87, "alignment": "straddling (type I), with the lower conduction edge in In₄Te₃ and the higher valence edge in In₄Te₃"}, "standard_errors": {}, "definitions": {"valence_offset_eV": "The film's valence edge less the substrate's.", "conduction_offset_eV": "The film's conduction edge less the substrate's.", "work_of_separation_J_per_m2": "The energy to part the interface into two relaxed slabs, with the film still strained.", "shortest_distance_across_A": "The shortest distance between an atom of the substrate and one of the film.", "interface_dipole_eV": "How far joining raises the film's levels against the substrate's, from where a common vacuum level puts them."}, "search": ["the learned potential PET-MAD, with D3's dispersion, relaxed 32 placings, and has a work of separation of 0.77 J/m² for this one", "In₄Te₃ ends, before relaxing and in one cell of its face, in InTe, In at 1.8 Å, Te at 2.7 Å", "La₄O₄Se₃ ends, before relaxing and in one cell of its face, in La₄O₄Se₃, La₄O₄Se₃ at 2.0 Å"], "other_endings": [], "bonding": "shortest distance across 2.52 Å (O–In, the film's atom first); contacts within 1.17 times their covalent radii and 0.7 Å of both atoms' shortest: Se–In 3.5 per nm² at 2.87–2.95 Å, La–Te 5.3 per nm² at 3.33–3.69 Å", "structure": {"cell_A": [[8.9, 0.0, 0.0], [0.0, 12.834, 0.0], [0.0, 0.0, 57.6]], "symbols": "Te In In Te In In Te Te In In Te Te In In In In Te Te In In Te Te In In Te Te In In In In Te Te In In Te Te In In Te In In Te Te In In Te In In Te Te In In Te Te In In In In Te Te In In Te Te In In Te Te In In In In Te Te In In Te Te In In Te In In Te La La La La O O O O Se Se Se La La La La O O O O Se Se Se La La La La O O O O Se Se Se La La La La O O O O Se Se Se La La La La O O O O Se Se Se La La La La O O O O Se Se Se La La La La O O O O Se Se Se La La La La O O O O Se Se Se La La La La O O O O Se Se Se", "substrate_atoms": 84, "positions_from_the_learned_potential_A": [[8.9, 8.24, 6.66], [8.9, 11.35, 7.08], [2.22, 8.19, 8.42], [2.22, 10.95, 9.44], [2.23, 6.76, 10.81], [8.9, 10.9, 11.41], [2.23, 1.77, 11.21], [0.01, 8.15, 12.18], [2.22, 4.37, 12.33], [0.01, 0.58, 12.68], [0.0, 4.62, 14.21], [2.22, 10.92, 14.52], [2.22, 7.76, 14.59], [0.0, 1.87, 15.14], [0.0, 10.96, 16.31], [2.22, 5.08, 16.86], [2.22, 1.91, 16.93], [0.0, 8.21, 17.24], [0.0, 12.51, 18.62], [2.22, 8.41, 19.11], [0.0, 4.66, 19.28], [2.22, 11.08, 20.06], [0.0, 1.99, 20.23], [2.22, 6.1, 20.71], [2.22, 1.8, 22.1], [0.0, 8.33, 22.41], [0.0, 11.5, 22.48], [2.22, 4.54, 23.03], [2.22, 8.29, 24.2], [0.0, 1.34, 24.75], [0.0, 4.51, 24.82], [2.22, 11.04, 25.13], [2.22, 6.93, 26.64], [8.9, 10.74, 26.98], [2.22, 1.83, 27.17], [0.0, 8.19, 28.11], [2.2, 4.55, 28.16], [0.0, 0.34, 28.39], [8.89, 4.65, 30.06], [8.89, 1.88, 30.7], [2.36, 6.25, 32.77], [2.23, 1.71, 32.53], [4.45, 8.24, 6.66], [4.45, 11.35, 7.08], [6.67, 8.19, 8.42], [6.67, 10.95, 9.44], [6.68, 6.76, 10.81], [4.45, 10.9, 11.41], [6.68, 1.77, 11.21], [4.46, 8.15, 12.18], [6.67, 4.37, 12.33], [4.46, 0.58, 12.68], [4.45, 4.62, 14.21], [6.67, 10.92, 14.52], [6.67, 7.76, 14.59], [4.45, 1.87, 15.14], [4.45, 10.96, 16.31], [6.67, 5.08, 16.86], [6.67, 1.91, 16.93], [4.45, 8.21, 17.24], [4.45, 12.51, 18.62], [6.67, 8.41, 19.11], [4.45, 4.66, 19.28], [6.67, 11.08, 20.06], [4.45, 1.99, 20.23], [6.67, 6.1, 20.71], [6.67, 1.8, 22.1], [4.45, 8.33, 22.41], [4.45, 11.5, 22.48], [6.67, 4.54, 23.03], [6.67, 8.29, 24.2], [4.45, 1.34, 24.75], [4.45, 4.51, 24.82], [6.67, 11.04, 25.13], [6.68, 6.93, 26.64], [4.45, 10.73, 26.97], [6.68, 1.83, 27.17], [4.45, 8.18, 28.11], [6.67, 4.56, 28.16], [4.46, 0.35, 28.37], [4.44, 4.64, 30.04], [4.44, 1.87, 30.68], [6.52, 6.25, 32.77], [6.66, 1.71, 32.52], [4.44, 4.0, 50.89], [8.89, 3.88, 50.71], [6.6, 11.93, 50.75], [2.29, 11.93, 50.74], [4.45, 11.04, 50.83], [8.9, 11.53, 50.66], [6.69, 4.47, 50.72], [2.19, 4.47, 50.72], [4.43, 7.24, 50.7], [7.65, 8.15, 50.94], [1.21, 8.14, 50.94], [4.44, 9.71, 48.92], [8.89, 9.97, 48.85], [6.55, 5.96, 48.87], [2.32, 5.96, 48.87], [4.44, 4.66, 48.81], [8.89, 5.0, 48.82], [6.59, 10.91, 48.81], [2.3, 10.91, 48.81], [4.44, 1.2, 49.32], [7.67, 1.53, 49.01], [1.23, 1.53, 49.01], [4.44, 3.47, 46.85], [8.89, 3.69, 46.81], [6.54, 12.2, 46.8], [2.34, 12.19, 46.8], [4.44, 11.01, 46.85], [8.89, 11.36, 46.79], [6.62, 4.55, 46.82], [2.26, 4.55, 46.82], [4.43, 7.45, 46.74], [7.65, 7.99, 46.74], [1.22, 7.99, 46.74], [4.44, 9.84, 44.8], [8.89, 10.09, 44.8], [6.54, 5.79, 44.8], [2.34, 5.79, 44.8], [4.44, 4.58, 44.8], [8.89, 4.93, 44.8], [6.61, 10.97, 44.8], [2.27, 10.97, 44.8], [4.44, 1.03, 44.8], [7.65, 1.57, 44.8], [1.22, 1.57, 44.8], [4.44, 3.42, 42.76], [8.89, 3.67, 42.76], [6.54, 12.21, 42.76], [2.34, 12.21, 42.76], [4.44, 11.0, 42.76], [8.89, 11.34, 42.76], [6.61, 4.55, 42.76], [2.27, 4.55, 42.76], [4.44, 7.45, 42.76], [7.65, 7.98, 42.76], [1.22, 7.99, 42.76], [4.44, 9.84, 40.72], [8.89, 10.09, 40.72], [6.54, 5.79, 40.72], [2.34, 5.79, 40.71], [4.44, 4.58, 40.72], [8.89, 4.93, 40.72], [6.61, 10.97, 40.72], [2.27, 10.97, 40.72], [4.44, 1.03, 40.72], [7.65, 1.57, 40.72], [1.22, 1.57, 40.72], [4.44, 3.45, 38.67], [8.89, 3.67, 38.7], [6.52, 12.22, 38.72], [2.36, 12.22, 38.72], [4.44, 11.02, 38.68], [8.89, 11.39, 38.73], [6.61, 4.54, 38.68], [2.26, 4.54, 38.68], [4.43, 7.44, 38.69], [7.64, 7.98, 38.73], [1.21, 7.97, 38.73], [4.44, 9.82, 36.61], [8.88, 10.08, 36.73], [6.55, 5.85, 36.65], [2.32, 5.85, 36.66], [4.44, 4.59, 36.64], [8.89, 4.92, 36.63], [6.59, 10.94, 36.73], [2.29, 10.94, 36.73], [4.43, 1.14, 36.45], [7.65, 1.56, 36.58], [1.21, 1.56, 36.58], [4.44, 3.67, 34.6], [8.89, 3.72, 34.67], [6.61, 12.03, 34.71], [2.28, 12.02, 34.72], [4.44, 11.1, 34.71], [8.88, 11.51, 34.91], [6.66, 4.57, 34.71], [2.21, 4.57, 34.71], [4.44, 7.27, 34.59], [7.67, 8.14, 34.61], [1.2, 8.14, 34.62]], "relaxed_positions_A": [[8.9, 8.24, 6.66], [8.9, 11.35, 7.08], [2.22, 8.19, 8.42], [2.22, 10.95, 9.44], [2.23, 6.76, 10.81], [8.9, 10.9, 11.41], [2.23, 1.77, 11.21], [0.01, 8.15, 12.18], [2.22, 4.37, 12.33], [0.01, 0.58, 12.68], [0.0, 4.62, 14.21], [2.22, 10.92, 14.52], [2.22, 7.76, 14.59], [0.0, 1.87, 15.14], [0.0, 10.96, 16.31], [2.22, 5.08, 16.86], [2.22, 1.91, 16.93], [0.0, 8.21, 17.24], [0.0, 12.51, 18.62], [2.22, 8.41, 19.11], [0.0, 4.66, 19.28], [2.22, 11.08, 20.06], [0.0, 1.99, 20.23], [2.22, 6.1, 20.71], [2.22, 1.8, 22.1], [0.0, 8.33, 22.41], [0.0, 11.5, 22.48], [2.22, 4.54, 23.03], [2.22, 8.29, 24.2], [0.0, 1.34, 24.75], [0.0, 4.51, 24.82], [2.22, 11.04, 25.13], [2.22, 6.96, 26.67], [8.9, 10.76, 26.97], [2.22, 1.88, 27.16], [-0.0, 8.24, 28.14], [2.21, 4.58, 28.19], [-0.0, 0.37, 28.38], [8.9, 4.65, 30.09], [8.9, 1.88, 30.7], [2.39, 6.27, 32.78], [2.23, 1.72, 32.52], [4.45, 8.24, 6.66], [4.45, 11.35, 7.08], [6.67, 8.19, 8.42], [6.67, 10.95, 9.44], [6.68, 6.76, 10.81], [4.45, 10.9, 11.41], [6.68, 1.77, 11.21], [4.46, 8.15, 12.18], [6.67, 4.37, 12.33], [4.46, 0.58, 12.68], [4.45, 4.62, 14.21], [6.67, 10.92, 14.52], [6.67, 7.76, 14.59], [4.45, 1.87, 15.14], [4.45, 10.96, 16.31], [6.67, 5.08, 16.86], [6.67, 1.91, 16.93], [4.45, 8.21, 17.24], [4.45, 12.51, 18.62], [6.67, 8.41, 19.11], [4.45, 4.66, 19.28], [6.67, 11.08, 20.06], [4.45, 1.99, 20.23], [6.67, 6.1, 20.71], [6.67, 1.8, 22.1], [4.45, 8.33, 22.41], [4.45, 11.5, 22.48], [6.67, 4.54, 23.03], [6.67, 8.29, 24.2], [4.45, 1.34, 24.75], [4.45, 4.51, 24.82], [6.67, 11.04, 25.13], [6.68, 6.96, 26.67], [4.45, 10.76, 26.97], [6.68, 1.88, 27.16], [4.45, 8.23, 28.14], [6.68, 4.58, 28.19], [4.45, 0.36, 28.36], [4.45, 4.63, 30.05], [4.44, 1.87, 30.69], [6.49, 6.27, 32.78], [6.66, 1.72, 32.52], [4.44, 4.01, 50.91], [8.89, 3.89, 50.74], [6.6, 11.94, 50.77], [2.29, 11.94, 50.77], [4.45, 11.05, 50.85], [8.9, 11.54, 50.68], [6.69, 4.48, 50.75], [2.19, 4.48, 50.74], [4.43, 7.25, 50.73], [7.65, 8.16, 50.96], [1.21, 8.15, 50.96], [4.44, 9.72, 48.94], [8.89, 9.98, 48.87], [6.55, 5.97, 48.9], [2.32, 5.97, 48.89], [4.44, 4.67, 48.83], [8.89, 5.01, 48.84], [6.59, 10.92, 48.83], [2.3, 10.92, 48.83], [4.44, 1.21, 49.34], [7.67, 1.54, 49.04], [1.23, 1.54, 49.03], [4.44, 3.48, 46.88], [8.89, 3.7, 46.83], [6.54, 12.2, 46.82], [2.34, 12.2, 46.82], [4.44, 11.02, 46.87], [8.89, 11.37, 46.82], [6.62, 4.56, 46.84], [2.26, 4.56, 46.84], [4.43, 7.46, 46.77], [7.65, 8.0, 46.77], [1.22, 8.0, 46.76], [4.44, 9.85, 44.82], [8.89, 10.1, 44.82], [6.54, 5.8, 44.82], [2.34, 5.8, 44.82], [4.44, 4.59, 44.82], [8.89, 4.94, 44.82], [6.61, 10.98, 44.82], [2.27, 10.98, 44.82], [4.44, 1.04, 44.82], [7.65, 1.58, 44.82], [1.22, 1.58, 44.82], [4.44, 3.43, 42.78], [8.89, 3.68, 42.78], [6.54, 12.22, 42.78], [2.34, 12.22, 42.78], [4.44, 11.01, 42.78], [8.89, 11.35, 42.78], [6.61, 4.56, 42.78], [2.27, 4.56, 42.78], [4.44, 7.46, 42.78], [7.65, 7.99, 42.78], [1.22, 7.99, 42.78], [4.44, 9.85, 40.74], [8.89, 10.1, 40.74], [6.54, 5.8, 40.74], [2.34, 5.8, 40.74], [4.44, 4.59, 40.74], [8.89, 4.94, 40.74], [6.61, 10.98, 40.74], [2.27, 10.98, 40.74], [4.44, 1.04, 40.74], [7.65, 1.58, 40.74], [1.22, 1.58, 40.74], [4.44, 3.48, 38.67], [8.89, 3.69, 38.69], [6.53, 12.22, 38.72], [2.35, 12.22, 38.72], [4.44, 11.02, 38.69], [8.89, 11.38, 38.74], [6.61, 4.56, 38.68], [2.26, 4.56, 38.68], [4.44, 7.45, 38.71], [7.63, 7.98, 38.74], [1.24, 7.98, 38.74], [4.44, 9.84, 36.61], [8.89, 10.09, 36.72], [6.56, 5.86, 36.64], [2.32, 5.86, 36.64], [4.44, 4.6, 36.62], [8.89, 4.92, 36.62], [6.59, 10.94, 36.72], [2.29, 10.94, 36.72], [4.44, 1.16, 36.47], [7.62, 1.56, 36.58], [1.25, 1.56, 36.58], [4.44, 3.68, 34.58], [8.89, 3.72, 34.66], [6.61, 12.02, 34.69], [2.27, 12.02, 34.69], [4.44, 11.12, 34.7], [8.89, 11.51, 34.89], [6.67, 4.6, 34.67], [2.21, 4.6, 34.67], [4.44, 7.31, 34.62], [7.66, 8.13, 34.63], [1.22, 8.13, 34.63]], "largest_force_eV_per_A": 0.037}, "notes_on_the_results": {"warnings": ["The joined cell has rearranged, moving an atom of In in In₄Te₃ by 1.2 Å, and another search could end elsewhere."]}, "run_times": ["structure search with the learned potential PET-MAD and D3 (183 atoms): 387 s on 16 vCPUs (AMD EPYC).", "r²SCAN+rVV10 potentials and edges of a bulk crystal in our DFT code, 2 runs (11 to 28 atoms): 9 to 22 s each on 16 vCPUs (AMD EPYC, Intel Xeon).", "HSE06 band edges of a bulk crystal in our DFT code (28 atoms): 15 s on 60 vCPUs (AMD EPYC).", "HSE06 band edges of a bulk crystal in our DFT code (11 atoms): 18 s on 16 vCPUs (AMD EPYC).", "r²SCAN+rVV10 relaxation of a slab in our DFT code, 3 runs (84 to 183 atoms): 116 to 976 s each on 16 vCPUs (Intel Xeon).", "r²SCAN+rVV10 single point of a slab in our DFT code, 3 runs (84 to 183 atoms): 131 to 608 s each on 16 vCPUs (Intel Xeon)."]}